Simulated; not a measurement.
{"formula": "Ba4SnP", "space_group": "P4/mmm", "property": "Bader charges", "method": {"name": "r²SCAN, with Bader's analysis of the density", "program": "our DFT code", "known_error": "In our tests on over 100 crystals, our DFT code's and VASP's mean charges of an element differed by 0.01 e in the median, and by about 0.3 e at most, in perchlorates, where our DFT code's match a calculation with all the electrons."}, "notes": ["A Bader charge is not an oxidation state: in a salt it's usually smaller, and in an alloy it also counts how the atoms share the space.", "Our own script averages the atoms' charges, and gives any maximum of the density on a bond between two like atoms of a non-metal or metalloid to those atoms.", "Electrons between the atoms, as in an electride, count as an atom's unless the density has a maximum there.", "The values leave out spin–orbit coupling."], "caution": "The crystal's structure or ground state is in some doubt; see the notes after the results.", "values": {"mean_charges_e": {"Ba": 1.12, "Sn": -2.42, "P": -2.07}, "mean_basin_volumes_Å3": {"Ba": 35.0, "Sn": 71.6, "P": 47.3}}, "structure": {"cell": {"a": 5.671, "c": 8.057}, "sites": [["Ba", "4i", 0, 0.5, 0.2682], ["Sn", "1a", 0, 0, 0], ["P", "1d", 0.5, 0.5, 0.5]], "relaxed_in": "r²SCAN", "starting_structure": "a guess, made by putting other elements into a known structure and scaling its cell"}, "ground_state": {"method": "r²SCAN", "program": "our DFT code", "energy_above_hull_meV_per_atom": 32, "magnetic_order": "ferromagnetic", "kind_of_order_is_decided_in_this_method": false}, "notes_on_the_results": {"notes": ["The remaining notes are on the crystal's structure and ground state.", "The magnetic order is undecided, since a rougher run with opposed spins, which are slight within the atomic spheres, ended near or below parallel spins and wasn't followed up. DFT often gives a metal weak moments that the real one lacks, so this one's may not be real."]}, "run_times": {"this_property": ["Our DFT code, r²SCAN single point with Bader charges (6 atoms, 360 k-points, spin-polarised): 61 s on 4 vCPUs (AMD EPYC)."]}}